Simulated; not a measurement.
{"material": "Pm-3m MgAg(111) on Pca2₁ CoAsS(010)", "family": "metals on semiconductors and insulators", "design": {"substrate": "CoAsS", "film": "MgAg", "fit": 1}, "method": "One abrupt interface between two stoichiometric slabs in vacuum, at 0 K, with the film strained to the substrate. Indices are on the axes of each space group's standard setting. Each crystal was relaxed beforehand in r²SCAN+rVV10 in VASP. The learned potential PET-MAD ranked its faces and endings, and with D3 chose the arrangement, and but for magnetic metals and some other magnets set the film's thinning and inner displacements and each slab's far face, which DFT holds as they are. r²SCAN+rVV10 in our DFT code (PAW, 480 eV, dipole correction) relaxed up to 6 Å on each side of the interface, and the same atoms of each slab alone, for up to three pairs of endings. The values are those of the pair with the highest work of separation less the cost of its two cuts, which is the potential's less what the bare slabs gain in DFT. Band edges are those of the unstrained bulk crystals in HSE06, plus any spin–orbit shift from r²SCAN in VASP, lined up by the atoms' potentials in each slab's middle, and followed to the interface along any field there.", "check_against_measurements": {"summary": "The barriers were compared with published measurements on 249 pairs, whatever face was measured and with a pair's two barriers related by its measured gap, and were 0.45 eV off for electrons and 0.53 for holes (root mean square), with the largest misses on wide gaps. Their differences between two substrates under one metal beat predicting none, though for electrons only narrowly without the gaps of over 5 eV, but those between two metals on one substrate didn't: they were 0.44 eV off against 0.38, though 70% of those measured at 0.2 eV or more had the right sign. The works were compared with those of 62 pairs, mostly from liquid drops on ceramics or glass and then raised by 28% (the median by which the solid metals' calculated surface energies exceed their liquids' measured surface tensions), and were 0.76 J/m² too high on average, most of all on nitrides, SiC and diamond, and their differences were worse than predicting none (1.04 against 0.54 J/m²). The dipole is unchecked. Where two metals' barriers were calculated to differ by 0.65 eV or more, the measured difference was typically a third of that, so a ranking of metals is the calculation's, and may not hold in real contacts. The 25 electron barriers that were calculated at 0.6 eV or less, with 1.5 eV or more for holes, were 0.5 eV too low on average. About a fifth of the library was added after this comparison: most of its magnets, ordered alloys and semimetals, every crystal of over 24 atoms, and those with Pr, Nd or a noble gas. Eleven electron barriers with those metals, seven of them Cr's, were then 0.77 eV off, or 0.43 without Cr on BN, which was 2.2 eV too low. Three more were stopped unfinished.", "properties": {"electron barrier": {"bar": "missed, with an error in a change of substrate of 0.63 eV, against a bar of 0.40 and 1.31 for predicting no change", "least_change_taken_as_resolved": "0.65 eV"}, "hole barrier": {"bar": "missed, with an error in a change of substrate of 0.80 eV, against a bar of 0.40 and 1.71 for predicting no change", "least_change_taken_as_resolved": "0.8 eV"}}, "failed": {"a barrier's change between two metals on one substrate": "an error of 0.44 eV, against a bar of 0.40 and 0.38 for predicting no change", "work of separation": "an error in a change of 1.04 J/m², against a bar of 0.45 and 0.54 for predicting no change"}}, "known_limit": "Against measurements of liquid metals on crystals with a gap, this method's works of separation did worse than predicting no change. They are those of ideal, clean faces, and can be many times the measured ones, above all on diamond, SiC and nitrides.", "warnings": ["Nothing tests how far the two crystals would react in time, or whether this interface could be grown. Other faces, endings or oxygen contents can give very different values."], "substrate": {"formula": "CoAsS", "space_group": "Pca2_1", "lattice_lengths_A": [5.544, 5.55, 5.539], "face": "(010)", "cells_in_the_ending": 1, "outer_planes_before_relaxing": "S₂, Co₂ at 0.6 Å, As₂ at 1.3 Å, As₂ at 2.8 Å", "on_the_relaxed_bare_face": "each element's outermost atom lies at a depth of 0.0 Å for S, 0.7 Å for Co and 1.2 Å for As", "hse06_gap_eV": 1.78, "r2scan_rvv10_gap_without_spin_orbit_coupling_eV": 1.12, "spin_orbit_coupling_included": true, "bare_ionisation_energy_eV": 6.12, "bare_electron_affinity_eV": 4.33}, "film": {"formula": "MgAg", "space_group": "Pm-3m", "lattice_lengths_A": [3.286, 3.286, 3.286], "face": "(111)", "cells_in_the_ending": 1, "outer_planes_before_relaxing": "Mg, Ag at 0.9 Å, Mg at 1.9 Å, Ag at 2.8 Å", "on_the_relaxed_bare_face": "each element's outermost atom lies at a depth of 0.0 Å for Mg and 0.9 Å for Ag", "note": "The lattice lengths are the unstrained crystal's, and the bare levels the strained film's.", "bare_work_function_eV": 3.45}, "fit": "5 cells of MgAg(111) on 3 of CoAsS(010), with [1-21] along [101], in 92.1 Å² and 214 atoms; the film is strained by +1.2% and −2.6% in the plane and +0.6% along its normal", "values": {"electron_barrier_eV": 0.79, "hole_barrier_eV": 0.99, "work_of_separation_J_per_m2": 1.38, "shortest_distance_across_A": 2.33, "interface_dipole_eV": -1.68}, "standard_errors": {}, "definitions": {"electron_barrier_eV": "The substrate's conduction edge less the Fermi level.", "hole_barrier_eV": "The Fermi level less the substrate's valence edge.", "work_of_separation_J_per_m2": "The energy to part the interface into two relaxed slabs, with the film still strained.", "shortest_distance_across_A": "The shortest distance between an atom of the substrate and one of the film.", "interface_dipole_eV": "How far joining raises the film's levels against the substrate's, from where a common vacuum level puts them."}, "search": ["the learned potential PET-MAD, with D3's dispersion, relaxed 32 placings of 2 pairs of endings, and has a work of separation of 1.71 J/m² for this one", "CoAsS ends, before relaxing and in one cell of its face, in S₂, Co₂ at 0.6 Å, As₂ at 1.3 Å, As₂ at 2.8 Å", "MgAg ends, before relaxing and in one cell of its face, in Mg, Ag at 0.9 Å, Mg at 1.9 Å, Ag at 2.8 Å"], "other_endings": ["in the same DFT with MgAg ending in Ag, Mg at 0.9 Å, Ag at 1.9 Å, Mg at 2.8 Å, which ranks 0.05 J/m² behind: electron barrier 0.76 eV, hole barrier 1.02 eV, dipole −1.17 eV and work of separation 1.34 J/m², with a bare work function of 3.93 eV for MgAg and Ag–S nearest across (its joined cell's furthest atom, of Ag, moved 0.62 Å)"], "bonding": "shortest distance across 2.33 Å (Mg–S, the film's atom first); contacts within 1.17 times their covalent radii and 0.7 Å of both atoms' shortest: Mg–S 8.7 per nm² at 2.33–2.83 Å, Mg–Co 6.5 per nm² at 2.53–3.12 Å, Ag–S 1.1 per nm² at 2.65 Å, Mg–As 4.3 per nm² at 2.67–2.96 Å", "structure": {"cell_A": [[5.539, 5.544, 0.0], [-11.077, 5.544, 0.0], [0.0, 0.0, 48.0]], "symbols": "S S Co Co As As As As Co Co S S S S Co Co As As As As Co Co S S S S Co Co As As As As Co Co S S S S Co Co As As As As Co Co S S S S Co Co As As As As Co Co S S S S Co Co As As As As Co Co S S S S Co Co As As As As Co Co S S S S Co Co As As As As Co Co S S S S Co Co As As As As Co Co S S S S Co Co As As As As Co Co S S S S Co Co As As As As Co Co S S S S Co Co As As As As Co Co S S Ag Mg Ag Mg Ag Mg Ag Mg Ag Mg Ag Mg Ag Mg Ag Mg Ag Mg Ag Mg Ag Mg Ag Mg Ag Mg Ag Mg Ag Mg Ag Mg Ag Mg Ag Mg Ag Mg Ag Mg Ag Mg Ag Mg Ag Mg Ag Mg Ag Mg Ag Mg Ag Mg Ag Mg Ag Mg Ag Mg Ag Mg Ag Mg Ag Mg Ag Mg Ag Mg", "substrate_atoms": 144, "positions_from_the_learned_potential_A": [[-7.56, 4.84, 6.9], [-4.8, 9.02, 6.9], [-5.57, 10.98, 7.58], [-2.8, 8.42, 7.58], [-3.44, 6.22, 8.09], [-0.67, 7.64, 8.09], [-6.21, 4.87, 9.65], [-3.44, 8.99, 9.65], [-2.77, 5.59, 10.35], [-5.54, 8.27, 10.35], [-4.86, 6.21, 10.94], [-2.09, 7.65, 10.95], [-7.64, 4.89, 12.4], [-4.87, 8.97, 12.4], [-5.54, 11.06, 13.01], [-2.77, 8.34, 13.01], [-3.42, 6.21, 13.72], [-0.65, 7.65, 13.72], [-6.19, 4.88, 15.17], [-3.42, 8.98, 15.17], [-2.77, 5.57, 15.89], [-5.54, 8.29, 15.89], [-4.87, 6.2, 16.5], [-2.1, 7.66, 16.5], [-7.64, 4.89, 17.95], [-4.87, 8.97, 17.95], [-5.54, 11.06, 18.56], [-2.77, 8.34, 18.56], [-3.42, 6.21, 19.27], [-0.65, 7.65, 19.27], [-6.19, 4.88, 20.72], [-3.42, 8.98, 20.72], [-2.77, 5.57, 21.44], [-5.54, 8.29, 21.44], [-4.87, 6.2, 22.05], [-2.1, 7.66, 22.05], [-7.63, 4.89, 23.5], [-4.86, 8.98, 23.49], [-5.54, 11.05, 24.11], [-2.77, 8.35, 24.1], [-3.42, 6.2, 24.84], [-0.66, 7.64, 24.77], [-6.21, 4.82, 26.33], [-3.41, 9.01, 26.31], [-2.76, 5.59, 27.0], [-5.52, 8.26, 26.94], [-4.77, 6.26, 27.66], [-1.96, 7.57, 27.58], [3.51, 4.84, 6.9], [0.74, 3.47, 6.9], [-0.03, 5.44, 7.58], [2.74, 2.87, 7.58], [-8.97, 6.22, 8.09], [-6.21, 7.64, 8.09], [-6.21, 10.41, 9.65], [2.1, 3.44, 9.65], [-8.31, 5.59, 10.35], [-0.01, 2.73, 10.35], [-10.4, 6.21, 10.94], [-7.63, 7.65, 10.95], [3.44, 4.89, 12.4], [0.67, 3.43, 12.4], [0.0, 5.52, 13.01], [2.77, 2.8, 13.01], [-8.96, 6.21, 13.72], [-6.19, 7.65, 13.72], [-6.19, 10.42, 15.17], [2.12, 3.44, 15.17], [-8.3, 5.57, 15.89], [0.0, 2.74, 15.89], [-10.41, 6.2, 16.5], [-7.64, 7.66, 16.5], [3.44, 4.89, 17.95], [0.67, 3.43, 17.95], [0.0, 5.52, 18.56], [2.77, 2.8, 18.56], [-8.96, 6.21, 19.27], [-6.19, 7.65, 19.27], [-6.19, 10.42, 20.72], [2.12, 3.44, 20.72], [-8.3, 5.57, 21.44], [0.0, 2.74, 21.44], [-10.41, 6.2, 22.05], [-7.64, 7.66, 22.05], [3.44, 4.89, 23.49], [0.67, 3.43, 23.5], [-0.01, 5.5, 24.09], [2.77, 2.82, 24.1], [-8.96, 6.23, 24.79], [-6.18, 7.64, 24.78], [-6.21, 10.38, 26.3], [2.1, 3.5, 26.34], [-8.29, 5.6, 26.91], [0.01, 2.72, 26.96], [-10.29, 6.29, 27.61], [-7.5, 7.63, 27.43], [-2.03, 4.84, 6.9], [-4.8, 3.47, 6.9], [-5.57, 5.44, 7.58], [-2.8, 2.87, 7.58], [2.1, 6.22, 8.09], [-0.67, 2.1, 8.09], [-0.67, 4.87, 9.65], [-3.44, 3.44, 9.65], [2.76, 5.59, 10.35], [-0.01, 8.27, 10.35], [0.68, 6.21, 10.94], [-2.09, 2.11, 10.95], [-2.1, 4.89, 12.4], [-4.87, 3.43, 12.4], [-5.54, 5.52, 13.01], [-2.77, 2.8, 13.01], [2.12, 6.21, 13.72], [-0.65, 2.11, 13.72], [-0.65, 4.88, 15.17], [-3.42, 3.44, 15.17], [2.77, 5.57, 15.89], [0.0, 8.29, 15.89], [0.67, 6.2, 16.5], [-2.1, 2.12, 16.5], [-2.1, 4.89, 17.95], [-4.87, 3.43, 17.95], [-5.54, 5.52, 18.56], [-2.77, 2.8, 18.56], [2.12, 6.21, 19.27], [-0.65, 2.11, 19.27], [-0.65, 4.88, 20.72], [-3.42, 3.44, 20.72], [2.77, 5.57, 21.44], [0.0, 8.29, 21.44], [0.67, 6.2, 22.05], [-2.1, 2.12, 22.05], [-2.11, 4.89, 23.5], [-4.86, 3.43, 23.49], [-5.54, 5.5, 24.12], [-2.77, 2.82, 24.1], [2.11, 6.23, 24.78], [-0.66, 2.11, 24.81], [-0.68, 4.83, 26.29], [-3.44, 3.46, 26.35], [2.78, 5.64, 26.9], [-0.0, 8.22, 26.89], [0.8, 6.3, 27.57], [-2.0, 2.09, 27.62], [0.56, 2.34, 41.1], [-7.96, 7.12, 40.41], [-9.81, 5.26, 39.61], [0.49, 2.28, 38.45], [-8.02, 7.06, 37.56], [-9.88, 5.2, 36.66], [0.43, 2.22, 35.68], [-8.07, 7.02, 34.73], [-9.91, 5.17, 33.9], [0.37, 2.17, 32.88], [-8.1, 6.99, 31.97], [-10.02, 5.06, 31.16], [0.29, 2.18, 30.16], [-8.38, 6.7, 29.37], [-2.76, 5.67, 41.1], [-0.2, 4.9, 40.41], [-2.06, 3.05, 39.61], [-2.83, 5.61, 38.45], [-0.27, 4.85, 37.56], [-2.13, 2.98, 36.66], [-2.9, 5.54, 35.68], [-0.31, 4.8, 34.73], [-2.18, 2.94, 33.78], [-2.94, 5.49, 32.86], [-0.39, 4.73, 31.77], [-2.3, 2.88, 30.87], [-2.9, 5.5, 30.1], [-0.55, 4.6, 28.95], [1.67, 6.77, 41.1], [4.23, 6.01, 40.41], [2.37, 4.15, 39.61], [1.6, 6.71, 38.45], [4.16, 5.96, 37.56], [2.3, 4.09, 36.66], [1.54, 6.65, 35.68], [4.12, 5.91, 34.73], [2.25, 4.05, 33.8], [1.48, 6.62, 32.85], [4.01, 5.88, 31.75], [2.2, 3.96, 30.94], [1.44, 6.49, 30.11], [4.29, 5.56, 29.01], [-6.08, 8.99, 41.1], [-3.52, 8.23, 40.41], [-5.38, 6.37, 39.61], [-6.15, 8.93, 38.45], [-3.59, 8.17, 37.56], [-5.45, 6.31, 36.66], [-6.22, 8.87, 35.68], [-3.63, 8.13, 34.73], [-5.49, 6.27, 33.83], [-6.24, 8.85, 32.92], [-3.65, 8.02, 31.79], [-5.52, 6.22, 30.97], [-6.32, 8.71, 30.19], [-3.81, 8.41, 29.03], [-7.19, 4.56, 41.1], [-4.63, 3.79, 40.41], [-0.95, 7.48, 39.61], [-7.26, 4.5, 38.45], [-4.7, 3.74, 37.56], [-1.02, 7.42, 36.66], [-7.33, 4.43, 35.68], [-4.74, 3.69, 34.73], [-1.07, 7.36, 33.82], [-7.35, 4.38, 32.94], [-4.81, 3.65, 31.71], [-1.09, 7.34, 30.92], [-7.4, 4.37, 30.26], [-4.79, 3.92, 28.91]], "relaxed_positions_A": [[-7.56, 4.84, 6.9], [-4.8, 9.02, 6.9], [-5.57, 10.98, 7.58], [-2.8, 8.42, 7.58], [-3.44, 6.22, 8.09], [-0.67, 7.64, 8.09], [-6.21, 4.87, 9.65], [-3.44, 8.99, 9.65], [-2.77, 5.59, 10.35], [-5.54, 8.27, 10.35], [-4.86, 6.21, 10.94], [-2.09, 7.65, 10.95], [-7.64, 4.89, 12.4], [-4.87, 8.97, 12.4], [-5.54, 11.06, 13.01], [-2.77, 8.34, 13.01], [-3.42, 6.21, 13.72], [-0.65, 7.65, 13.72], [-6.19, 4.88, 15.17], [-3.42, 8.98, 15.17], [-2.77, 5.57, 15.89], [-5.54, 8.29, 15.89], [-4.87, 6.2, 16.5], [-2.1, 7.66, 16.5], [-7.64, 4.89, 17.95], [-4.87, 8.97, 17.95], [-5.54, 11.06, 18.56], [-2.77, 8.34, 18.56], [-3.42, 6.21, 19.27], [-0.65, 7.65, 19.27], [-6.19, 4.88, 20.72], [-3.42, 8.98, 20.72], [-2.77, 5.57, 21.44], [-5.54, 8.29, 21.44], [-4.87, 6.2, 22.05], [-2.1, 7.66, 22.05], [-7.63, 4.88, 23.49], [-4.86, 8.97, 23.49], [-5.54, 11.05, 24.11], [-2.77, 8.34, 24.1], [-3.42, 6.2, 24.82], [-0.66, 7.64, 24.77], [-6.19, 4.82, 26.34], [-3.4, 9.0, 26.31], [-2.76, 5.59, 26.99], [-5.51, 8.25, 26.95], [-4.77, 6.26, 27.59], [-1.98, 7.58, 27.56], [3.51, 4.84, 6.9], [0.74, 3.47, 6.9], [-0.03, 5.44, 7.58], [2.74, 2.87, 7.58], [-8.97, 6.22, 8.09], [-6.21, 7.64, 8.09], [-6.21, 10.41, 9.65], [2.1, 3.44, 9.65], [-8.31, 5.59, 10.35], [-0.01, 2.73, 10.35], [-10.4, 6.21, 10.94], [-7.63, 7.65, 10.95], [3.44, 4.89, 12.4], [0.67, 3.43, 12.4], [0.0, 5.52, 13.01], [2.77, 2.8, 13.01], [-8.96, 6.21, 13.72], [-6.19, 7.65, 13.72], [-6.19, 10.42, 15.17], [2.12, 3.44, 15.17], [-8.3, 5.57, 15.89], [0.0, 2.74, 15.89], [-10.41, 6.2, 16.5], [-7.64, 7.66, 16.5], [3.44, 4.89, 17.95], [0.67, 3.43, 17.95], [0.0, 5.52, 18.56], [2.77, 2.8, 18.56], [-8.96, 6.21, 19.27], [-6.19, 7.65, 19.27], [-6.19, 10.42, 20.72], [2.12, 3.44, 20.72], [-8.3, 5.57, 21.44], [0.0, 2.74, 21.44], [-10.41, 6.2, 22.05], [-7.64, 7.66, 22.05], [3.44, 4.89, 23.49], [0.68, 3.42, 23.49], [0.0, 5.51, 24.09], [2.77, 2.8, 24.11], [-8.96, 6.21, 24.79], [-6.18, 7.64, 24.79], [-6.19, 10.36, 26.32], [2.11, 3.48, 26.34], [-8.28, 5.58, 26.91], [0.01, 2.7, 26.96], [-10.3, 6.26, 27.54], [-7.51, 7.6, 27.42], [-2.03, 4.84, 6.9], [-4.8, 3.47, 6.9], [-5.57, 5.44, 7.58], [-2.8, 2.87, 7.58], [2.1, 6.22, 8.09], [-0.67, 2.1, 8.09], [-0.67, 4.87, 9.65], [-3.44, 3.44, 9.65], [2.76, 5.59, 10.35], [-0.01, 8.27, 10.35], [0.68, 6.21, 10.94], [-2.09, 2.11, 10.95], [-2.1, 4.89, 12.4], [-4.87, 3.43, 12.4], [-5.54, 5.52, 13.01], [-2.77, 2.8, 13.01], [2.12, 6.21, 13.72], [-0.65, 2.11, 13.72], [-0.65, 4.88, 15.17], [-3.42, 3.44, 15.17], [2.77, 5.57, 15.89], [0.0, 8.29, 15.89], [0.67, 6.2, 16.5], [-2.1, 2.12, 16.5], [-2.1, 4.89, 17.95], [-4.87, 3.43, 17.95], [-5.54, 5.52, 18.56], [-2.77, 2.8, 18.56], [2.12, 6.21, 19.27], [-0.65, 2.11, 19.27], [-0.65, 4.88, 20.72], [-3.42, 3.44, 20.72], [2.77, 5.57, 21.44], [0.0, 8.29, 21.44], [0.67, 6.2, 22.05], [-2.1, 2.12, 22.05], [-2.1, 4.89, 23.49], [-4.86, 3.43, 23.49], [-5.53, 5.5, 24.12], [-2.76, 2.81, 24.1], [2.12, 6.22, 24.78], [-0.65, 2.1, 24.8], [-0.66, 4.83, 26.3], [-3.43, 3.45, 26.36], [2.78, 5.61, 26.9], [0.01, 8.21, 26.9], [0.79, 6.28, 27.55], [-2.01, 2.05, 27.56], [0.58, 2.35, 41.23], [-7.94, 7.13, 40.55], [-9.79, 5.27, 39.74], [0.51, 2.29, 38.59], [-8.0, 7.07, 37.69], [-9.86, 5.2, 36.79], [0.45, 2.22, 35.82], [-8.05, 7.03, 34.86], [-9.89, 5.17, 33.98], [0.38, 2.18, 32.99], [-8.08, 7.02, 32.04], [-10.0, 5.07, 31.21], [0.28, 2.22, 30.26], [-8.42, 6.73, 29.39], [-2.74, 5.67, 41.23], [-0.18, 4.91, 40.55], [-2.04, 3.05, 39.74], [-2.81, 5.61, 38.59], [-0.25, 4.85, 37.69], [-2.11, 2.99, 36.79], [-2.88, 5.55, 35.82], [-0.29, 4.81, 34.86], [-2.17, 2.95, 33.88], [-2.93, 5.5, 32.96], [-0.38, 4.76, 31.86], [-2.31, 2.89, 30.94], [-2.87, 5.51, 30.17], [-0.56, 4.56, 28.96], [1.69, 6.78, 41.23], [4.25, 6.02, 40.55], [2.39, 4.16, 39.74], [1.62, 6.72, 38.59], [4.18, 5.96, 37.69], [2.32, 4.1, 36.79], [1.55, 6.66, 35.82], [4.14, 5.92, 34.86], [2.27, 4.07, 33.84], [1.49, 6.65, 32.91], [4.03, 5.91, 31.85], [2.23, 3.99, 30.95], [1.43, 6.49, 30.11], [4.31, 5.62, 29.06], [-6.06, 9.0, 41.23], [-3.51, 8.24, 40.55], [-5.36, 6.38, 39.74], [-6.13, 8.94, 38.59], [-3.57, 8.18, 37.69], [-5.43, 6.31, 36.79], [-6.2, 8.87, 35.82], [-3.62, 8.14, 34.86], [-5.49, 6.3, 33.92], [-6.22, 8.87, 32.98], [-3.6, 8.04, 31.89], [-5.49, 6.26, 31.04], [-6.29, 8.73, 30.16], [-3.77, 8.46, 29.05], [-7.17, 4.56, 41.23], [-4.61, 3.8, 40.55], [-0.93, 7.49, 39.74], [-7.24, 4.5, 38.59], [-4.68, 3.74, 37.69], [-1.0, 7.42, 36.79], [-7.31, 4.44, 35.82], [-4.72, 3.7, 34.86], [-1.05, 7.37, 33.89], [-7.32, 4.4, 33.01], [-4.81, 3.68, 31.79], [-1.07, 7.37, 30.95], [-7.35, 4.42, 30.28], [-4.79, 4.01, 28.92]], "largest_force_eV_per_A": 0.019}, "run_times": ["structure search with the learned potential PET-MAD and D3 (214 atoms): 414 s on 16 vCPUs (AMD EPYC).", "r²SCAN+rVV10 potentials and edges of a bulk crystal in our DFT code (12 atoms): 11 s on 16 vCPUs (Intel Xeon).", "HSE06 band edges of a bulk crystal in our DFT code (12 atoms): 16 s on 16 vCPUs (AMD EPYC).", "r²SCAN+rVV10 relaxation of a slab in our DFT code, 5 runs (70 to 214 atoms): 104 to 1,510 s each on 16 vCPUs (Intel Xeon).", "r²SCAN+rVV10 single point of a slab in our DFT code, 2 runs (214 atoms): 616 to 624 s each on 60 vCPUs (AMD EPYC, Intel Xeon).", "r²SCAN+rVV10 single point of a slab in our DFT code, 3 runs (70 to 144 atoms): 156 to 456 s each on 16 vCPUs (Intel Xeon)."]}